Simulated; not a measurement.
{"material": "Fm-3m YP(100) on Pca2₁ Bi₂MoO₆(110)", "family": "metals on semiconductors and insulators", "design": {"substrate": "Bi2MoO6", "film": "YP", "fit": 1}, "method": "One abrupt interface between two stoichiometric slabs in vacuum, at 0 K, with the film strained to the substrate. Indices are on the axes of each space group's standard setting. Each crystal was relaxed beforehand in r²SCAN+rVV10 in VASP. The learned potential PET-MAD ranked its faces and endings, and with D3 chose the arrangement, and but for magnetic metals and some other magnets set the film's thinning and inner displacements and each slab's far face, which DFT holds as they are. r²SCAN+rVV10 in our DFT code (PAW, 480 eV, dipole correction) relaxed up to 6 Å on each side of the interface, and the same atoms of each slab alone, for up to three pairs of endings. The values are those of the pair with the highest work of separation less the cost of its two cuts, which is the potential's less what the bare slabs gain in DFT. Band edges are those of the unstrained bulk crystals in HSE06, plus any spin–orbit shift from r²SCAN in VASP, lined up by the atoms' potentials in each slab's middle, and followed to the interface along any field there.", "check_against_measurements": {"summary": "The barriers were compared with published measurements on 249 pairs, whatever face was measured and with a pair's two barriers related by its measured gap, and were 0.45 eV off for electrons and 0.53 for holes (root mean square), with the largest misses on wide gaps. Their differences between two substrates under one metal beat predicting none, though for electrons only narrowly without the gaps of over 5 eV, but those between two metals on one substrate didn't: they were 0.44 eV off against 0.38, though 70% of those measured at 0.2 eV or more had the right sign. The works were compared with those of 62 pairs, mostly from liquid drops on ceramics or glass and then raised by 28% (the median by which the solid metals' calculated surface energies exceed their liquids' measured surface tensions), and were 0.76 J/m² too high on average, most of all on nitrides, SiC and diamond, and their differences were worse than predicting none (1.04 against 0.54 J/m²). The dipole is unchecked. Where two metals' barriers were calculated to differ by 0.65 eV or more, the measured difference was typically a third of that, so a ranking of metals is the calculation's, and may not hold in real contacts. The 25 electron barriers that were calculated at 0.6 eV or less, with 1.5 eV or more for holes, were 0.5 eV too low on average. About a fifth of the library was added after this comparison: most of its magnets, ordered alloys and semimetals, every crystal of over 24 atoms, and those with Pr, Nd or a noble gas. Eleven electron barriers with those metals, seven of them Cr's, were then 0.77 eV off, or 0.43 without Cr on BN, which was 2.2 eV too low. Three more were stopped unfinished.", "properties": {"electron barrier": {"bar": "missed, with an error in a change of substrate of 0.63 eV, against a bar of 0.40 and 1.31 for predicting no change", "least_change_taken_as_resolved": "0.65 eV"}, "hole barrier": {"bar": "missed, with an error in a change of substrate of 0.80 eV, against a bar of 0.40 and 1.71 for predicting no change", "least_change_taken_as_resolved": "0.8 eV"}}, "failed": {"a barrier's change between two metals on one substrate": "an error of 0.44 eV, against a bar of 0.40 and 0.38 for predicting no change", "work of separation": "an error in a change of 1.04 J/m², against a bar of 0.45 and 0.54 for predicting no change"}}, "known_limit": "Against measurements of liquid metals on crystals with a gap, this method's works of separation did worse than predicting no change. They are those of ideal, clean faces, and can be many times the measured ones, above all on diamond, SiC and nitrides.", "warnings": ["Only those faces of Bi₂MoO₆ that have small cells were tried, so it may have one of lower energy.", "Nothing tests how far the two crystals would react in time, or whether this interface could be grown. Other faces, endings or oxygen contents can give very different values."], "caution": "Some of these results are doubtful; see the notes after them.", "substrate": {"formula": "Bi2MoO6", "space_group": "Pca2_1", "lattice_lengths_A": [5.474, 16.184, 5.473], "face": "(110)", "cells_in_the_ending": 1, "outer_planes_before_relaxing": "Bi₂O₃, O₃ at 0.9 Å, Mo₂O₃ at 1.1 Å, Bi₂O₂ at 2.0 Å", "on_the_relaxed_bare_face": "each element's outermost atom lies at a depth of 0.0 Å for O, 0.8 Å for Bi and 1.3 Å for Mo", "hse06_gap_eV": 3.05, "r2scan_rvv10_gap_without_spin_orbit_coupling_eV": 2.25, "spin_orbit_coupling_included": true, "bare_ionisation_energy_eV": 7.11, "bare_electron_affinity_eV": 4.06}, "film": {"formula": "YP", "space_group": "Fm-3m", "lattice_lengths_A": [5.67, 5.67, 5.67], "face": "(100)", "cells_in_the_ending": 1, "outer_planes_before_relaxing": "YP, YP at 2.8 Å", "on_the_relaxed_bare_face": "each element's outermost atom lies at a depth of 0.0 Å for P and 0.1 Å for Y", "note": "The lattice lengths are the unstrained crystal's, and the bare levels the strained film's.", "bare_work_function_eV": 4.0}, "fit": "6 cells of YP(100) on 1 of Bi₂MoO₆(110), with [001] along [001], in 93.5 Å² and 204 atoms; the film is strained by +0.4% and −3.5% in the plane and +0.5% along its normal", "values": {"electron_barrier_eV": 0.2, "hole_barrier_eV": 2.85, "work_of_separation_J_per_m2": 0.87, "shortest_distance_across_A": 2.26, "interface_dipole_eV": -0.26}, "standard_errors": {"electron_barrier_eV": 0.2, "hole_barrier_eV": 0.2, "interface_dipole_eV": 0.21, "shortest_distance_across_A": 0.02}, "definitions": {"electron_barrier_eV": "The substrate's conduction edge less the Fermi level.", "hole_barrier_eV": "The Fermi level less the substrate's valence edge.", "work_of_separation_J_per_m2": "The energy to part the interface into two relaxed slabs, with the film still strained.", "shortest_distance_across_A": "The shortest distance between an atom of the substrate and one of the film.", "interface_dipole_eV": "How far joining raises the film's levels against the substrate's, from where a common vacuum level puts them.", "standard_errors": "Rough allowances for tied endings, a field in a slab, charge in r²SCAN's bands or a semimetal's gap on the k-mesh. They aren't statistical, and leave out the method's own error."}, "search": ["the learned potential PET-MAD, with D3's dispersion, relaxed 32 placings of 2 pairs of endings, and has a work of separation of 1.02 J/m² for this one", "Bi₂MoO₆ ends, before relaxing and in one cell of its face, in Bi₂O₃, O₃ at 0.9 Å, Mo₂O₃ at 1.1 Å, Bi₂O₂ at 2.0 Å", "YP ends, before relaxing and in one cell of its face, in YP, YP at 2.8 Å"], "other_endings": ["in the same DFT with Bi₂MoO₆ ending in O₂, Bi₂O at 0.7 Å, Mo₂O₅ at 1.6 Å, O at 1.9 Å (the cut goes through a plane of Bi₂O₃, and leaves it partly filled, with O₂), which ranks 0.00 J/m² behind: electron barrier 0.25 eV, hole barrier 2.80 eV, dipole −0.36 eV and work of separation 0.88 J/m², with a bare ionisation energy of 7.16 eV for Bi₂MoO₆ and Y–O nearest across (its joined cell's furthest atom, of O, moved 1.36 Å; less sure, for charge in r²SCAN's own bands and a rearranged joined cell)", "another pair of endings ties with the first, in this ranking or in the potential's alone, so its values could have come first"], "bonding": "shortest distance across 2.26 Å (Y–O, the film's atom first); contacts within 1.17 times their covalent radii and 0.7 Å of both atoms' shortest: Y–O 4.3 per nm² at 2.26–2.32 Å, Y–Bi 2.1 per nm² at 3.49–3.61 Å", "structure": {"cell_A": [[5.473, 0.0, 0.0], [0.0, 17.085, 0.0], [0.0, 0.0, 48.0]], "symbols": "O Bi O O Bi O O O O Mo Mo O O Bi O Bi O O O O Bi O Bi O O Mo Mo O O O O Bi O O Bi O O Bi O O Bi O O O O Mo Mo O O Bi O Bi O O O O Bi O Bi O O Mo Mo O O O O Bi O O Bi O O Bi O O Bi O O O O Mo Mo O O Bi O Bi O O O O Bi O Bi O O Mo Mo O O O O Bi O O Bi O O Bi O O Bi O O O O Mo Mo O O Bi O Bi O O O O Bi O Bi O O Mo Mo O O O O Bi O O Bi O Y P Y P Y P Y P Y P Y P Y P Y P Y P Y P Y P Y P Y P Y P Y P Y P Y P Y P Y P Y P Y P Y P Y P Y P Y P Y P Y P Y P Y P Y P", "substrate_atoms": 144, "positions_from_the_learned_potential_A": [[3.95, 1.25, 7.14], [2.6, 7.65, 7.39], [0.7, 9.06, 6.8], [3.9, 10.59, 7.31], [2.86, 15.9, 7.46], [0.78, 16.94, 7.85], [4.26, 14.31, 8.1], [1.36, 6.09, 8.04], [1.61, 14.32, 8.19], [5.38, 1.45, 8.11], [5.33, 9.98, 8.07], [3.96, 6.14, 8.26], [0.59, 2.97, 7.61], [2.7, 4.42, 8.77], [0.62, 11.4, 8.86], [2.9, 12.71, 8.97], [1.98, 8.91, 9.06], [1.85, 1.68, 9.53], [4.66, 8.85, 9.31], [4.66, 1.55, 9.78], [0.11, 15.01, 9.64], [3.3, 16.39, 9.5], [5.4, 6.49, 9.86], [3.24, 7.25, 10.7], [1.55, 4.79, 10.56], [2.8, 0.76, 10.65], [2.84, 9.03, 10.68], [4.36, 13.39, 10.64], [4.23, 4.69, 10.59], [1.62, 13.36, 10.73], [3.43, 10.75, 10.75], [0.11, 11.79, 11.49], [1.58, 17.01, 11.61], [3.25, 2.13, 11.77], [5.46, 3.14, 11.66], [1.46, 9.11, 11.77], [4.28, 16.8, 12.13], [2.75, 5.55, 12.29], [0.51, 6.68, 12.37], [4.2, 8.82, 12.4], [2.81, 14.09, 12.49], [0.6, 14.98, 13.0], [4.35, 12.48, 13.24], [1.55, 3.98, 13.25], [1.61, 12.45, 13.32], [0.1, 16.74, 13.33], [0.1, 8.21, 13.34], [4.28, 3.95, 13.34], [0.51, 1.45, 13.5], [2.75, 2.34, 14.07], [0.6, 9.81, 14.14], [2.81, 10.82, 14.27], [2.03, 7.6, 14.27], [2.03, 16.65, 14.44], [4.77, 7.45, 14.73], [4.77, 16.5, 14.9], [0.08, 13.28, 14.9], [3.34, 14.29, 15.02], [0.02, 4.67, 15.1], [3.25, 5.56, 15.67], [1.55, 3.07, 15.83], [2.84, 15.89, 15.83], [2.84, 7.36, 15.84], [4.35, 11.65, 15.85], [4.28, 3.03, 15.92], [1.61, 11.63, 15.93], [3.34, 9.12, 16.17], [0.08, 10.01, 16.68], [1.47, 15.28, 16.77], [3.25, 0.34, 16.79], [0.02, 1.39, 16.88], [1.47, 7.28, 16.95], [4.2, 15.07, 17.4], [2.75, 3.87, 17.48], [0.51, 4.92, 17.56], [4.2, 7.06, 17.59], [2.81, 12.34, 17.67], [0.6, 13.22, 18.19], [4.35, 10.72, 18.43], [1.55, 2.23, 18.43], [1.61, 10.7, 18.5], [0.1, 14.98, 18.52], [0.1, 6.46, 18.52], [4.28, 2.2, 18.53], [0.51, 16.78, 18.68], [2.75, 0.59, 19.26], [0.6, 8.05, 19.33], [2.81, 9.07, 19.46], [2.03, 5.85, 19.46], [2.03, 14.9, 19.63], [4.77, 5.7, 19.91], [4.77, 14.74, 20.08], [0.08, 11.52, 20.09], [3.34, 12.54, 20.21], [0.02, 2.92, 20.28], [3.25, 3.81, 20.86], [1.55, 1.31, 21.01], [2.84, 14.14, 21.02], [2.84, 5.61, 21.02], [4.35, 9.9, 21.04], [4.28, 1.28, 21.11], [1.61, 9.87, 21.11], [3.34, 7.37, 21.35], [0.07, 8.22, 21.78], [1.51, 13.51, 22.0], [3.31, 15.65, 22.0], [5.45, 16.72, 22.0], [1.53, 5.53, 22.21], [4.24, 13.19, 22.52], [2.77, 2.1, 22.65], [0.58, 3.13, 22.73], [4.27, 5.33, 22.86], [2.87, 10.58, 22.8], [0.77, 11.68, 23.78], [4.38, 9.02, 23.6], [1.56, 0.51, 23.76], [1.64, 8.99, 23.68], [0.01, 13.31, 23.76], [0.04, 4.5, 23.77], [4.32, 0.47, 23.72], [0.52, 15.05, 23.81], [2.76, 15.89, 24.52], [0.81, 5.8, 24.82], [2.94, 7.38, 24.63], [1.98, 3.23, 25.08], [1.72, 13.45, 25.72], [4.61, 3.56, 24.96], [4.47, 13.42, 25.25], [0.23, 9.66, 25.3], [3.31, 10.97, 25.35], [0.12, 0.97, 25.46], [3.76, 2.54, 27.35], [1.39, 16.39, 26.25], [2.69, 12.16, 26.49], [2.85, 3.83, 26.49], [4.41, 8.06, 26.15], [4.21, 16.46, 26.15], [1.61, 8.07, 26.18], [3.52, 5.49, 26.31], [0.26, 6.55, 26.9], [1.54, 11.18, 27.45], [3.84, 12.84, 27.67], [5.44, 14.9, 26.91], [1.48, 4.21, 27.59], [4.04, 13.28, 41.07], [1.31, 13.28, 41.2], [1.31, 13.28, 38.33], [4.04, 13.28, 38.31], [4.04, 13.28, 35.48], [1.31, 13.28, 35.48], [1.31, 13.26, 32.64], [4.04, 13.28, 32.7], [4.03, 13.23, 29.86], [1.29, 13.36, 29.9], [4.04, 1.89, 41.07], [1.31, 1.89, 41.2], [1.31, 1.89, 38.33], [4.04, 1.89, 38.31], [4.04, 1.89, 35.48], [1.31, 1.89, 35.48], [1.32, 1.9, 32.61], [4.05, 1.88, 32.63], [4.04, 1.94, 29.53], [1.3, 1.83, 29.85], [1.31, 16.12, 41.07], [4.04, 16.13, 41.2], [4.04, 16.12, 38.33], [1.31, 16.13, 38.31], [1.31, 16.12, 35.48], [4.04, 16.12, 35.48], [4.08, 16.14, 32.6], [1.34, 16.13, 32.68], [1.39, 16.16, 29.93], [4.13, 16.11, 29.68], [4.04, 7.58, 41.07], [1.31, 7.58, 41.2], [1.31, 7.58, 38.33], [4.04, 7.58, 38.31], [4.04, 7.58, 35.48], [1.31, 7.58, 35.48], [1.28, 7.59, 32.61], [4.01, 7.58, 32.67], [3.98, 7.61, 29.92], [1.24, 7.59, 29.72], [1.31, 4.73, 41.07], [4.04, 4.74, 41.2], [4.04, 4.73, 38.33], [1.31, 4.74, 38.31], [1.31, 4.73, 35.48], [4.04, 4.73, 35.48], [4.04, 4.71, 32.61], [1.31, 4.74, 32.68], [1.32, 4.66, 29.8], [4.06, 4.8, 29.86], [1.31, 10.43, 41.07], [4.04, 10.43, 41.2], [4.04, 10.43, 38.33], [1.31, 10.43, 38.31], [1.31, 10.43, 35.48], [4.04, 10.43, 35.48], [4.03, 10.43, 32.62], [1.3, 10.43, 32.64], [1.3, 10.49, 29.62], [4.04, 10.38, 29.88]], "relaxed_positions_A": [[3.95, 1.25, 7.14], [2.6, 7.65, 7.39], [0.7, 9.06, 6.8], [3.9, 10.59, 7.31], [2.86, 15.9, 7.46], [0.78, 16.94, 7.85], [4.26, 14.31, 8.1], [1.36, 6.09, 8.04], [1.61, 14.32, 8.19], [5.38, 1.45, 8.11], [5.33, 9.98, 8.07], [3.96, 6.14, 8.26], [0.59, 2.97, 7.61], [2.7, 4.42, 8.77], [0.62, 11.4, 8.86], [2.9, 12.71, 8.97], [1.98, 8.91, 9.06], [1.85, 1.68, 9.53], [4.66, 8.85, 9.31], [4.66, 1.55, 9.78], [0.11, 15.01, 9.64], [3.3, 16.39, 9.5], [5.4, 6.49, 9.86], [3.24, 7.25, 10.7], [1.55, 4.79, 10.56], [2.8, 0.76, 10.65], [2.84, 9.03, 10.68], [4.36, 13.39, 10.64], [4.23, 4.69, 10.59], [1.62, 13.36, 10.73], [3.43, 10.75, 10.75], [0.11, 11.79, 11.49], [1.58, 17.01, 11.61], [3.25, 2.13, 11.77], [5.46, 3.14, 11.66], [1.46, 9.11, 11.77], [4.28, 16.8, 12.13], [2.75, 5.55, 12.29], [0.51, 6.68, 12.37], [4.2, 8.82, 12.4], [2.81, 14.09, 12.49], [0.6, 14.98, 13.0], [4.35, 12.48, 13.24], [1.55, 3.98, 13.25], [1.61, 12.45, 13.32], [0.1, 16.74, 13.33], [0.1, 8.21, 13.34], [4.28, 3.95, 13.34], [0.51, 1.45, 13.5], [2.75, 2.34, 14.07], [0.6, 9.81, 14.14], [2.81, 10.82, 14.27], [2.03, 7.6, 14.27], [2.03, 16.65, 14.44], [4.77, 7.45, 14.73], [4.77, 16.5, 14.9], [0.08, 13.28, 14.9], [3.34, 14.29, 15.02], [0.02, 4.67, 15.1], [3.25, 5.56, 15.67], [1.55, 3.07, 15.83], [2.84, 15.89, 15.83], [2.84, 7.36, 15.84], [4.35, 11.65, 15.85], [4.28, 3.03, 15.92], [1.61, 11.63, 15.93], [3.34, 9.12, 16.17], [0.08, 10.01, 16.68], [1.47, 15.28, 16.77], [3.25, 0.34, 16.79], [0.02, 1.39, 16.88], [1.47, 7.28, 16.95], [4.2, 15.07, 17.4], [2.75, 3.87, 17.48], [0.51, 4.92, 17.56], [4.2, 7.06, 17.59], [2.81, 12.34, 17.67], [0.6, 13.22, 18.19], [4.35, 10.72, 18.43], [1.55, 2.23, 18.43], [1.61, 10.7, 18.5], [0.1, 14.98, 18.52], [0.1, 6.46, 18.52], [4.28, 2.2, 18.53], [0.51, 16.78, 18.68], [2.75, 0.59, 19.26], [0.6, 8.05, 19.33], [2.81, 9.07, 19.46], [2.03, 5.85, 19.46], [2.03, 14.9, 19.63], [4.77, 5.7, 19.91], [4.77, 14.74, 20.08], [0.08, 11.52, 20.09], [3.34, 12.54, 20.21], [0.02, 2.92, 20.28], [3.25, 3.81, 20.86], [1.55, 1.31, 21.01], [2.84, 14.14, 21.02], [2.84, 5.61, 21.02], [4.35, 9.9, 21.04], [4.28, 1.28, 21.11], [1.61, 9.87, 21.11], [3.34, 7.37, 21.35], [0.08, 8.26, 21.84], [1.5, 13.53, 21.97], [3.31, 15.66, 21.99], [5.43, 16.73, 22.06], [1.5, 5.52, 22.16], [4.24, 13.2, 22.49], [2.75, 2.09, 22.68], [0.58, 3.13, 22.7], [4.24, 5.32, 22.85], [2.85, 10.58, 22.85], [0.75, 11.66, 23.71], [4.38, 9.01, 23.62], [1.54, 0.51, 23.8], [1.62, 8.98, 23.68], [-0.03, 13.3, 23.76], [0.03, 4.5, 23.76], [4.3, 0.48, 23.74], [0.48, 15.03, 23.82], [2.71, 15.88, 24.58], [0.81, 5.81, 24.76], [2.94, 7.35, 24.68], [1.96, 3.23, 25.04], [1.69, 13.4, 25.65], [4.59, 3.56, 24.94], [4.4, 13.32, 25.19], [0.22, 9.65, 25.34], [3.25, 10.9, 25.36], [0.07, 0.98, 25.51], [3.72, 2.52, 27.3], [1.34, 16.39, 26.29], [2.66, 12.16, 26.48], [2.81, 3.82, 26.48], [4.41, 8.05, 26.19], [4.15, 16.49, 26.16], [1.6, 8.06, 26.18], [3.47, 5.49, 26.29], [0.27, 6.54, 26.96], [1.5, 11.21, 27.44], [3.79, 12.89, 27.65], [5.35, 14.94, 27.04], [1.44, 4.19, 27.57], [4.05, 13.3, 41.06], [1.31, 13.3, 41.18], [1.31, 13.3, 38.32], [4.05, 13.3, 38.29], [4.05, 13.3, 35.47], [1.31, 13.3, 35.47], [1.31, 13.28, 32.63], [4.04, 13.31, 32.67], [4.01, 13.25, 29.86], [1.27, 13.4, 29.82], [4.05, 1.91, 41.06], [1.31, 1.91, 41.18], [1.31, 1.91, 38.32], [4.05, 1.91, 38.29], [4.05, 1.91, 35.47], [1.31, 1.91, 35.47], [1.32, 1.92, 32.59], [4.06, 1.89, 32.58], [4.06, 1.97, 29.53], [1.32, 1.86, 29.79], [1.31, 16.15, 41.06], [4.05, 16.15, 41.18], [4.05, 16.15, 38.32], [1.31, 16.15, 38.29], [1.31, 16.14, 35.47], [4.05, 16.14, 35.47], [4.09, 16.16, 32.63], [1.35, 16.15, 32.63], [1.41, 16.2, 29.91], [4.16, 16.12, 29.52], [4.05, 7.6, 41.06], [1.31, 7.6, 41.18], [1.31, 7.6, 38.32], [4.05, 7.6, 38.29], [4.05, 7.6, 35.47], [1.31, 7.6, 35.47], [1.28, 7.61, 32.63], [4.01, 7.6, 32.63], [3.97, 7.64, 29.9], [1.23, 7.6, 29.61], [1.31, 4.76, 41.06], [4.05, 4.76, 41.18], [4.05, 4.76, 38.32], [1.31, 4.76, 38.29], [1.31, 4.75, 35.47], [4.05, 4.75, 35.47], [4.05, 4.73, 32.6], [1.31, 4.76, 32.64], [1.32, 4.69, 29.81], [4.06, 4.83, 29.78], [1.31, 10.45, 41.06], [4.05, 10.45, 41.18], [4.05, 10.45, 38.32], [1.31, 10.45, 38.29], [1.31, 10.45, 35.47], [4.05, 10.45, 35.47], [4.03, 10.45, 32.6], [1.3, 10.44, 32.6], [1.28, 10.5, 29.64], [4.03, 10.4, 29.8]], "largest_force_eV_per_A": 0.031}, "notes_on_the_results": {"warnings": ["The Fermi level has reached r²SCAN's own conduction band, whose carriers hold it back, so the barriers are less sure. The edges are read just behind the relaxed atoms.", "YP has few states at its Fermi level, which its faces, strain or doping can therefore move, and it's calculated without spin–orbit coupling. On this k-mesh its slab shows a gap of 0.13 eV, within which that level is unsure, and the standard errors allow half of it.", "The joined cell has rearranged, moving an atom of O in Bi₂MoO₆ by 1.4 Å, and another search could end elsewhere."]}, "run_times": ["structure search with the learned potential PET-MAD and D3 (204 atoms): 828 s on 16 vCPUs (AMD EPYC).", "r²SCAN+rVV10 potentials and edges of a bulk crystal in our DFT code (36 atoms): 11 s on 16 vCPUs (AMD EPYC).", "HSE06 band edges of a bulk crystal in our DFT code (36 atoms): 47 s on 60 vCPUs (AMD EPYC).", "r²SCAN+rVV10 relaxation of a slab in our DFT code, 5 runs (60 to 204 atoms): 60 to 1,359 s each on 16 vCPUs (Intel Xeon).", "r²SCAN+rVV10 single point of a slab in our DFT code, 2 runs (204 atoms): 315 to 541 s each on 60 vCPUs (AMD EPYC, Intel Xeon).", "r²SCAN+rVV10 single point of a slab in our DFT code, 3 runs (60 to 144 atoms): 67 to 455 s each on 16 vCPUs (Intel Xeon)."]}